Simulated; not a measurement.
{"formula": "Cs2NaGdAt6", "space_group": "Fm-3m", "property": "magnetic ordering temperature, exchange couplings and magnons", "method": {"name": "r²SCAN+rVV10 fit to collinear orders' energies, with a classical Monte Carlo", "program": "The DFT code and UppASD 6.0.2", "known_error": "Our tests had too few crystals with such spins to give its error."}, "notes": ["These values belong to the calculated collinear order, which may well not be the real one, and another order would have others.", "The couplings are from the energies of collinear orders, with the relaxed crystal held. 8 runs were made, in cells of up to 40 atoms. The k-meshes have 6 to 18 points.", "The model leaves out anisotropy, which can hold a collinear order against a small gain.", "The Curie–Weiss temperature is much rougher than an ordering temperature, and can have the wrong sign where couplings compete.", "A coupling's neighbours are the number of such pairs that an atom of its first site has, on average.", "With the same couplings, quantum spins S would have mean-field and Curie–Weiss temperatures (S + 1)/S times as large as these classical ones.", "The model leaves out the spins' dipolar energy, which matters where they order at a few kelvin.", "The values leave out spin–orbit coupling.", "The remaining notes are on the crystal's structure and ground state.", "Nearly all the compounds of At from which the hull is built are copies of like elements' compounds, so a missing competing phase is likelier than usual.", "Spin–orbit coupling, left out unless a result names it, is strong in At. In our r²SCAN tests it raised four astatides' formation energies by 0.2 eV per At atom, lowered KAtF₄'s by as much, and narrowed the astatides' gaps by up to 0.9 eV.", "The gap in r²SCAN+rVV10 is typically 20 to 30% too narrow, by our tests.", "With spin–orbit coupling a gap in r²SCAN+rVV10 is usually too narrow, so it needn't be nearer the real one than the gap without.", "r²SCAN+rVV10 can choose the wrong magnetic order, or give one to a crystal that really has none."], "caution": "Some of these results are doubtful; see the notes after them.", "structure": {"cell": {"a": 12.475}, "sites": [["Cs", "8c", 0.25, 0.25, 0.25], ["Na", "4a", 0, 0, 0], ["Gd", "4b", 0.5, 0.5, 0.5], ["At", "24e", 0.2512, 0, 0]], "relaxed_in": "r²SCAN+rVV10", "starting_structure": "a guess, made by putting other elements into another crystal's structure, with its cell estimated from like compounds, by learned potentials and a fit to DFT's volumes"}, "values": {"curie_temperature_K": null, "mean_field_temperature_K": null, "curie_weiss_temperature_K": -1.7, "model_keeps_the_order": false, "magnon_bandwidth_meV": null, "mean_spins_with_what_they_induce_μB": {"Gd": 7.0}, "chief_couplings": [{"pair": "Gd–Gd", "distance_Å": 8.82, "neighbours": 12, "J_meV": -0.04}]}, "ground_state": {"method": "r²SCAN+rVV10", "program": "dft", "energy_above_hull_meV_per_atom": 24, "magnetic_order": "ferromagnetic", "kind_of_order_is_decided_in_this_method": false}, "notes_on_the_results": {"notes": ["They are fitted to E = −Σ J e·e over pairs of unit vectors, so a positive J favours parallel spins. There is 1 coupling, out to 8.8 Å, which takes in those of longer bonds. The fit misses the energies by 0.01 meV per spin, where those energies span 0.29 meV per spin. One of the orders lies 0.28 meV per spin below the calculated order.", "All of one atom's couplings add up to: Gd −0.43 meV.", "Cooled in UppASD, the model ends in a spiral or canted state, 0.29 meV per spin below this order. In that state the Gd–Gd pairs at 8.82 Å that are parallel in this order have a mean cosine of −0.33.", "In a classical Monte Carlo (UppASD) the cooled state orders at 0.19 K, against 0.55 K in mean field. Since that state isn't the collinear order that was calculated, neither of its temperatures is given as a value. In one direction its order has next to no stiffness, since its layers or chains are hardly coupled or since couplings cancel, and a lone layer or chain of such spins never quite orders. So the Monte Carlo's figure is only an estimate: the temperature at which the order spreads across the finite sample that was simulated, or across one of its layers. Whether and where the real crystal orders would depend on its anisotropy and on quantum fluctuations, which are left out.", "The remaining notes are on the crystal's structure and ground state.", "The magnetic order is undecided, since the lowest states are too close to rank with confidence. The spins lie 8.8 Å or more apart and hardly couple, so they would be paramagnetic at all but the lowest temperatures."]}, "run_times": {"this_property": ["r²SCAN+rVV10 single point, 8 runs (spin-polarised): from 68 s (20 atoms, 18 k-points) to 6.6 min (40 atoms, 6 k-points) on 16 vCPUs (Intel Xeon), summing to 24 min.", "UppASD, classical Heisenberg Monte Carlo temperature scan with the model's ground state (1 spin and 6 couplings per cell, supercells of some thousands of spins): 31 s on 16 vCPUs (AMD EPYC).", "Together these used 6.4 vCPU-hours."]}}